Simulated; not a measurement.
{"property": "ideal tensile strength", "host": "GaN", "host_structure": "wurtzite", "load": "tension along [0 0 0 1]", "guest": "Zn on 1 of 8 Ga sites", "cell": "Ga7ZnN8", "series": ["The ideal strength of wurtzite GaN in tension along [0 0 0 1], with a guest on 1 of 8 Ga sites", "The ideal strength of wurtzite GaN in tension along [0 0 0 1], by its share of Zn on Ga sites"], "definition": "The crystal is stretched along [0 0 0 1], which is z, with its atoms and the other five stresses relaxed. The x axis is along [2 -1 -1 0]. The guests form an ordered, neutral superlattice, whether or not so much would dissolve. Its planes of guests can set the peak, so a random solution's strength may be quite different. The ideal strength is the first peak of the true stress against the engineering strain, along a path that keeps the cell's periodicity and the symmetry that the load leaves. It is an upper bound for a crystal with no defects, and real ones usually fail far below it.", "method": "r²SCAN, PBEsol and RPBE each relaxed the crystal and followed its own path, in VASP 6.6.1 (a patched build), in a cell of 16 atoms with 576 k-points and Gaussian smearing of 0.1 eV. All values are from plane waves to 600 eV and the PAW datasets Ga_h, Zn_GW and N_GW_new. Stresses were corrected for the basis's Pulay stress. An optimiser of ours relaxed whatever the load's symmetry leaves free, until what was left should change the stress by about 1% or 0.02 GPa, though a point, even the peak, can be some 6% high where the crystal is about to give way. The highest point was then nudged, within that symmetry, and relaxed again more tightly. A fall of under 2% or 0.1 GPa isn't counted as a peak. The peak is the highest calculated point, so its strain can be off by half a step, and its stress can be about 2% low. HSE06 is a single point at r²SCAN's peak, on 18 k-points. Its stress is the slope of its energy along that path, with r²SCAN's change to the finer mesh added, so it only estimates its own peak. The runs had no spin. With no load, the cell was also relaxed from a shake, which found nothing over 0.015 eV lower. It was then relaxed with each unlike bond of the guest pulled open by 1 Å, which found nothing over 0.01 eV lower. The pure host's path, on its own usual k-mesh, was tested near its highest stress, and further back if it was unstable there. The test took the phonons by finite displacements (Phonopy), at the 8 wavevectors of a supercell of 32 atoms with 81 k-points, and long waves in every direction from the elastic constants under that stress. It misses instabilities at other wavevectors, and any that has healed by that strain. Wavevectors are in the conventional cell's reciprocal vectors. Gaps are those on the k-mesh. There is no spin–orbit coupling, zero-point motion or temperature.", "known_errors": "Values of this sort haven't been checked against measurements. In a sample of cases, a finer k-mesh with less smearing moved most peaks by under 1%, but several metals' by up to 7%. Where a curve pauses, the mesh can also decide whether that pause counts as the first peak, and so change the value severalfold. Single points in a second code, our DFT code, on the same structures gave most peak stresses within 2%, and all over 1 GPa within 6%. Where PBEsol's peak was estimated in the same way as HSE06's, as a test, it missed that functional's own by 1% at the median, but by over 10% in a few cases. With free carriers the first slope is less certain than the peak. On the finer mesh with less smearing it rose by 6% with B in Si, though it didn't move with Si in AlN.", "doubts": ["Some of these results are doubtful; see the notes after them."], "peak_stress_GPa": {"r2SCAN": 34.2, "PBEsol": 33.7, "RPBE": 26.0, "HSE06": 34.6}, "agreement": "The methods span 8.6 GPa, or 27% of their mean size.", "strain_at_the_peak_percent": {"r2SCAN": 13.9, "PBEsol": 14.3, "RPBE": 12.5}, "how_the_path_ends": {"r2SCAN, PBEsol and RPBE": "The stress passes through a smooth peak."}, "earlier_instability": "Whether a distortion that the path forbids sets in earlier wasn't tested. In r²SCAN, in the pure host, no tested phonon or long wave is clearly unstable at a strain of 12.5%, where the stress is 99% of its highest.", "pure_host_peak_stress_on_the_same_k_points_GPa": {"r2SCAN": 34.6, "PBEsol": 33.5, "RPBE": 26.1}, "change_from_the_pure_host_percent": {"r2SCAN": -1.1, "PBEsol": 0.4, "RPBE": -0.6}, "agreement_on_the_change": "Every method is within 2 percentage points of zero.", "unstrained_crystal": {"space_group": "P3m1 (156)", "conventional_cell_to_which_the_indices_refer_as_a_mean_over_the_supercell": {"r2SCAN": {"a_ang": 3.187, "c_ang": 5.221, "gamma": 120.0}, "PBEsol": {"a_ang": 3.183, "c_ang": 5.219, "gamma": 120.0}, "RPBE": {"a_ang": 3.247, "c_ang": 5.317, "gamma": 120.0}}, "volume_that_the_guest_adds_good_to_about_1_r2SCAN_ang3": 1.0, "structure_r2SCAN": {"cell_ang": [[0.0, 0.0, 5.221], [6.373, 0.0, 0.0], [-3.187, 5.519, 0.0]], "atoms_ang": ["Ga 1.591 0.922 2.620", "N 0.000 1.840 2.020", "N 1.633 0.897 4.558", "Ga -1.591 4.601 0.002", "Ga 0.000 3.676 2.620", "N -1.595 4.598 1.957", "N 0.000 3.725 4.558", "Ga 3.187 1.838 0.002", "Ga 4.783 0.922 2.620", "N 3.187 1.842 1.957", "N 4.741 0.897 4.558", "Ga 1.591 4.601 0.002", "Ga 3.187 3.680 2.606", "N 1.595 4.598 1.957", "N 3.187 3.680 4.570", "Zn 0.000 1.840 0.025"]}}, "path_r2SCAN": {"columns": ["strain_percent", "stress_GPa", "energy_meV_per_atom", "volume_change_percent", "strain_along_x_percent", "strain_along_y_percent", "the_Ga–N_bond_that_stretches_most_ang", "gap_eV"], "rows": ["0.0 | 0.01 | 0.0 | 0.0 | 0.0 | 0.0 | 1.963 | 0.0", "1.0 | 3.27 | 1.1 | 0.6 | -0.2 | -0.2 | 1.973 | 0.0", "2.5 | 8.04 | 7.1 | 1.4 | -0.5 | -0.5 | 1.991 | 0.0", "5.0 | 16.0 | 28.2 | 3.0 | -1.0 | -1.0 | 2.028 | 0.0", "7.5 | 23.4 | 62.8 | 4.8 | -1.3 | -1.3 | 2.072 | 0.0", "10.0 | 29.6 | 109.1 | 6.8 | -1.5 | -1.5 | 2.135 | 0.0", "12.5 | 33.6 | 164.1 | 9.0 | -1.6 | -1.6 | 2.226 | 0.0", "13.9 | 34.2 | 196.3 | 10.4 | -1.5 | -1.5 | 2.321 | 0.0", "15.0 | 33.9 | 223.1 | 11.6 | -1.5 | -1.5 | 2.39 | 0.0", "15.6 | 33.0 | 237.4 | 12.4 | -1.4 | -1.4 | 2.466 | 0.0", "17.5 | 17.8 | 237.7 | 16.7 | -0.3 | -0.3 | 4.053 | 0.0"]}, "path_PBEsol_strain_percent_and_stress_GPa": "0.0 -0.01; 1.0 3.03; 2.5 7.64; 5.0 15.3; 7.5 22.5; 10.0 28.5; 12.5 32.7; 14.3 33.7; 15.0 33.7; 15.6 33.2; 17.5 17.3", "path_RPBE_strain_percent_and_stress_GPa": "0.0 -0.02; 1.0 2.77; 2.5 6.88; 5.0 13.5; 7.5 19.4; 10.0 23.9; 12.5 26.0; 13.8 25.8; 15.0 12.8", "at_the_highest_stress_r2SCAN": {"space_group": "P3m1 (156)", "stresses_xx_yy_zz_yz_xz_xy_GPa_tension_positive": [0.0, 0.0, 34.2, 0.0, 0.0, 0.0], "bonds_in_the_cell_with_their_lengths_unstrained_and_here_ang": ["1 Ga–N: 1.96 to 2.32", "3 Ga–N: 1.96 to 2.22", "1 Zn–N: 2.00 to 2.25", "3 Ga–N: 1.94 to 2.15", "6 Ga–N: 1.93 to 1.96", "3 Zn–N: 2.01 to 2.04", "3 Ga–N: 1.93 to 1.94", "6 Ga–N: 1.96 to 1.97", "6 Ga–N: 1.95 to 1.95"], "structure": {"cell_ang": [[0.0, 0.0, 5.946], [6.275, 0.0, 0.0], [-3.138, 5.434, 0.0]], "atoms_ang": ["Ga 1.569 0.905 3.008", "N 0.000 1.811 2.324", "N 1.604 0.886 5.161", "Ga -1.566 4.530 0.002", "Ga 0.000 3.624 3.008", "N -1.560 4.534 2.223", "N 0.000 3.663 5.161", "Ga 3.138 1.809 0.002", "Ga 4.706 0.905 3.008", "N 3.138 1.801 2.223", "N 4.671 0.886 5.161", "Ga 1.566 4.530 0.002", "Ga 3.138 3.623 2.906", "N 1.560 4.534 2.223", "N 3.138 3.623 5.227", "Zn 0.000 1.811 0.075"]}}, "gaps_there_on_HSE06's_mesh_eV": {"HSE06": 0.0, "r2SCAN": 0.0}, "notes_on_the_results": {"doubts": ["At the highest stress, r²SCAN has a state with moments of up to 0.2 μB that is 1.2 meV an atom lower. On the same structure its stress is about 34.1 GPa, against 34.2 without spin."]}, "run_times": ["r²SCAN relaxation of the crystal, in VASP, 2 runs (4 atoms): 76 to 266 s each on 16 vCPUs (AMD EPYC).", "r²SCAN relaxations of the crystal with its guest, in VASP (16 atoms): 1,774 s on 32 vCPUs (AMD EPYC).", "r²SCAN relaxation of the crystal, in VASP, 2 runs (16 atoms): 5,145 to 10,553 s each on 32 vCPUs (AMD EPYC).", "r²SCAN relaxations along the path, in VASP, 5 runs (16 atoms): 850 to 6,340 s each on 32 vCPUs (AMD EPYC, Intel Xeon).", "r²SCAN relaxations along the path, in VASP, 2 runs (4 atoms): 985 to 1,068 s each on 16 vCPUs (AMD EPYC).", "r²SCAN phonons and stiffness of the unstrained crystal, in VASP (32 atoms): 2,977 s on 32 vCPUs (AMD EPYC).", "r²SCAN phonons and stiffness of the strained crystal, in VASP (32 atoms): 2,369 s on 32 vCPUs (Intel Xeon).", "r²SCAN single point at the peak, and a trial of moments, in VASP (16 atoms): 662 s on 32 vCPUs (AMD EPYC).", "HSE06 single point at the peak, in VASP (16 atoms): 1,041 s on 32 vCPUs (AMD EPYC).", "r²SCAN single point at the peak, in VASP (16 atoms): 64 s on 32 vCPUs (AMD EPYC).", "PBEsol relaxation of the crystal, in VASP (16 atoms): 278 s on 32 vCPUs (AMD EPYC).", "PBEsol relaxations along the path, in VASP, 2 runs (16 atoms): 1,329 to 1,840 s each on 32 vCPUs (AMD EPYC, Intel Xeon).", "PBEsol relaxation of the crystal, in VASP (4 atoms): 56 s on 16 vCPUs (Intel Xeon).", "PBEsol relaxations along the path, in VASP (4 atoms): 428 s on 16 vCPUs (AMD EPYC).", "RPBE relaxation of the crystal, in VASP (16 atoms): 369 s on 32 vCPUs (Intel Xeon).", "RPBE relaxations along the path, in VASP, 2 runs (16 atoms): 301 to 2,008 s each on 32 vCPUs (AMD EPYC).", "RPBE relaxation of the crystal, in VASP (4 atoms): 56 s on 16 vCPUs (AMD EPYC).", "RPBE relaxations along the path, in VASP (4 atoms): 393 s on 16 vCPUs (AMD EPYC)."]}